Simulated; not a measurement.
{"material": "amorphous Ge₁₈Si₁₇Se₆₅", "family": "chalcogenide glasses", "design": {"Ge": 18, "As": 0, "Sb": 0, "Si": 17, "Ga": 0, "chalcogens": {"Se": 100}}, "nominal_atomic_percent": {"Ge": 18, "Si": 17, "Se": 65.0}, "method": "One small cell of this glass, which a learned potential quenched from the melt. r²SCAN-D3 in the DFT code relaxed the atoms without spin, in a cell whose volume the potential had set, and HSE06 was run on the result. A gap lies between a cell's highest filled and lowest empty levels at Γ. The gap without tail states leaves about four orbitals per hundred atoms out of each band. The formation energy is from the elements' crystals, with no correction. The quench is many orders of magnitude faster than any real melt's, and the glass has no hydrogen or pores, so a deposited film may be denser or lighter. This composition may crystallise or unmix when it is really melted. In tests r²SCAN-D3 lowered the potential's resting cells by 20 to 75 meV/atom, so the potential's structures are approximate.", "check_against_measurements": "None of these values has been checked against measurements.", "atoms_in_the_cell": {"Ge": 14, "Se": 51, "Si": 13}, "shows_crystalline_order": false, "formation_energy_ev_per_atom": -0.29, "r2scan_gap_ev": 1.108, "r2scan_gap_without_tail_states_ev": 1.895, "hse06_gap_ev": 1.608, "hse06_gap_without_tail_states_ev": 2.474, "relaxation": {"converged": true, "steps": 20, "energy_change_ev": -1.136, "largest_force_left_ev_per_angstrom": 0.049}, "structure_from_the_learned_potential": {"cubic_cell_side_angstrom": 13.626, "positions_angstrom": {"Ge": [[2.106, 13.42, 0.016], [8.728, 4.299, 3.942], [4.266, 5.726, 0.461], [1.688, 1.203, 4.718], [9.825, 6.958, 2.457], [8.063, 3.379, 9.134], [0.376, 6.904, 11.147], [1.708, 9.234, 6.866], [12.926, 7.33, 4.998], [8.105, 13.284, 0.31], [0.272, 9.965, 13.62], [12.73, 3.704, 10.93], [3.268, 9.192, 8.911], [5.391, 11.665, 0.162]], "Se": [[10.34, 12.558, 3.515], [11.779, 7.116, 10.356], [10.005, 2.061, 9.519], [8.061, 4.993, 7.42], [7.615, 2.661, 12.335], [0.943, 3.064, 6.162], [13.258, 1.285, 11.396], [7.598, 0.141, 5.374], [4.466, 10.116, 12.218], [3.618, 2.312, 3.638], [1.293, 9.053, 11.678], [12.522, 6.247, 2.835], [1.645, 7.41, 5.304], [10.353, 11.815, 7.247], [1.324, 9.133, 1.935], [9.065, 6.478, 4.751], [3.98, 11.54, 8.689], [3.685, 0.699, 6.505], [6.383, 2.003, 8.225], [12.027, 9.406, 4.261], [11.924, 6.124, 6.773], [1.893, 11.279, 5.581], [7.957, 1.483, 1.862], [4.171, 4.611, 6.945], [10.304, 2.597, 4.523], [2.582, 2.809, 9.582], [7.925, 10.104, 5.404], [7.537, 8.192, 11.689], [0.636, 5.024, 12.482], [13.593, 12.314, 13.536], [7.549, 4.635, 11.052], [6.223, 13.471, 12.51], [9.066, 8.238, 8.419], [1.399, 6.429, 9.017], [3.601, 12.402, 1.579], [10.131, 13.554, 12.683], [3.007, 13.339, 11.422], [11.714, 9.064, 0.365], [5.684, 7.475, 1.185], [7.228, 11.071, 9.159], [1.393, 2.045, 0.616], [11.058, 3.607, 12.779], [0.563, 13.265, 8.436], [9.007, 4.787, 1.657], [5.029, 3.494, 0.533], [6.547, 3.454, 4.441], [7.466, 11.169, 1.244], [2.387, 5.435, 1.865], [5.328, 7.843, 8.474], [13.11, 9.478, 7.82], [4.06, 6.436, 11.839]], "Si": [[9.063, 0.82, 3.753], [1.478, 0.877, 10.154], [8.676, 10.3, 7.565], [7.11, 8.814, 9.519], [9.086, 12.061, 5.356], [12.981, 7.293, 8.414], [2.445, 12.546, 7.381], [9.76, 2.034, 11.815], [3.049, 3.235, 1.666], [2.839, 2.739, 7.309], [12.787, 8.511, 2.289], [6.287, 3.735, 6.715], [5.444, 8.088, 12.62]]}}, "structure_relaxed_by_dft": {"cubic_cell_side_angstrom": 13.626, "positions_angstrom": {"Ge": [[2.036, 13.513, 0.285], [8.848, 4.252, 3.995], [4.326, 5.604, 0.48], [1.848, 1.074, 4.599], [9.786, 6.919, 2.559], [8.061, 3.212, 9.153], [0.34, 7.397, 11.367], [1.67, 9.245, 6.456], [13.048, 7.1, 4.944], [8.009, 13.411, 0.161], [0.219, 10.151, 0.136], [12.873, 4.045, 10.928], [3.238, 8.969, 8.337], [5.412, 11.758, 13.584]], "Se": [[10.22, 12.556, 3.271], [11.853, 7.296, 10.229], [10.062, 2.075, 9.687], [7.969, 4.94, 7.532], [7.753, 2.872, 12.585], [0.954, 2.894, 6.132], [13.29, 1.61, 11.524], [7.388, 13.606, 5.048], [4.235, 9.966, 12.538], [3.934, 2.011, 3.663], [0.895, 9.698, 11.557], [12.689, 6.087, 2.795], [1.806, 7.328, 5.121], [10.178, 11.775, 6.974], [1.427, 8.929, 1.774], [9.393, 6.348, 4.897], [3.498, 11.194, 9.082], [3.66, 0.505, 6.609], [6.602, 1.722, 8.032], [12.164, 9.206, 4.304], [12.287, 5.992, 6.898], [1.974, 11.386, 5.515], [7.6, 1.47, 1.806], [4.182, 4.339, 6.821], [10.313, 2.393, 4.403], [2.713, 2.653, 9.625], [7.826, 9.958, 5.154], [7.498, 8.312, 11.565], [0.59, 5.588, 12.718], [13.556, 12.427, 0.637], [7.353, 4.501, 10.96], [6.195, 13.55, 12.248], [8.883, 8.248, 8.289], [1.689, 7.002, 9.263], [3.82, 12.597, 1.562], [10.181, 0.155, 12.886], [2.731, 13.229, 11.65], [11.703, 9.165, 0.561], [5.982, 7.229, 1.102], [7.016, 11.121, 8.831], [1.277, 2.037, 1.076], [11.228, 3.93, 12.76], [0.486, 13.297, 8.547], [8.965, 4.808, 1.728], [4.779, 3.295, 0.245], [6.592, 3.606, 4.416], [7.444, 11.264, 1.096], [2.667, 5.317, 2.153], [5.213, 7.678, 8.586], [13.261, 9.57, 7.637], [4.011, 6.51, 11.918]], "Si": [[8.903, 0.806, 3.559], [1.369, 0.908, 10.303], [8.519, 10.267, 7.317], [7.003, 8.93, 9.423], [8.918, 11.953, 5.053], [13.165, 7.451, 8.405], [2.319, 12.439, 7.524], [9.885, 2.303, 11.987], [3.169, 3.078, 1.857], [2.788, 2.597, 7.359], [12.906, 8.358, 2.301], [6.35, 3.568, 6.691], [5.496, 8.083, 12.665]]}}, "run_times": ["a learned potential's quench at 0.5 K/ps in LAMMPS, 4 melts to a run, 4 runs (400 atoms): 5,835 to 7,990 s each on 4 vCPUs (AMD EPYC).", "a learned potential's quench of 6 small cells in LAMMPS (80 atoms): 318 s on 4 vCPUs (AMD EPYC).", "r²SCAN-D3 relaxation, 6 runs (78 to 82 atoms): 130 to 655 s each on 16 vCPUs (AMD EPYC, Intel Xeon).", "r²SCAN-D3 single point, 6 runs (78 to 82 atoms): 11 to 18 s each on 16 vCPUs (AMD EPYC, Intel Xeon).", "HSE06 single point, 6 runs (78 to 82 atoms): 26 to 86 s each on 16 vCPUs (AMD EPYC, Intel Xeon)."]}